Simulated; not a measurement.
{"series": "Adsorption of H2O on monoclinic ZrO₂(001)", "what_changes": "how the surface is ended", "about": "These values are gathered from the members' own records, and the series may have further members that aren't given here. A pair of members is compared in the methods that have both. The methods disagree on it if two put it in opposite orders, each by more than any stated margin, and it's otherwise too close to tell if one is within that margin. Signs are counted likewise. A percentage is null where the mean size is within the margin. Agreement between methods doesn't show that they're right.", "quantities": [{"quantity": "adsorption energy, in eV", "methods_and_checks": ["Plane-wave PAW DFT, with one adsorbate in a periodic slab's cell. A learned potential proposed the poses, r²SCAN+rVV10 relaxed the best, and the other functionals took its lowest structure, which they relaxed again on metals and left as it was elsewhere, so another form may be lower in them. Each value is for the lowest structure found in which the adsorbate stays whole, counted from the clean slab and the free adsorbate, and is negative for binding. A member that reacted in every start, or in effect in its lowest structure, is missing. Reactions weren't searched for and no barrier was calculated, so a member with no remark on a lower product may be only metastable too. Members can also differ in their cell, as each one's coverage shows, and unlike surfaces in their slab's thickness and in how fully they're ended."], "members": [{"member": "bare monoclinic ZrO₂(001)", "note": "0.9 per nm²; O bonded to the surface's Zr at 2.35 Å, hydrogen-bonded; counted from a metastable form of the clean slab; the search also met a lower product of a reaction, at -2.47 eV in r²SCAN+rVV10", "r²SCAN+rVV10": -1.54, "rev-vdW-DF2": -1.34, "RPBE-D3": -1.06, "HSE06-D3": -1.43, "ωB97M-V": -1.53}, {"member": "fluorinated monoclinic ZrO₂(001), with 7.5 bridging F per nm²", "note": "0.9 per nm²; O bonded to the surface's Zr at 2.30 Å, hydrogen-bonded; its class is unchecked against measurements", "r²SCAN+rVV10": -1.25, "rev-vdW-DF2": -1.1, "RPBE-D3": -0.94, "HSE06-D3": -1.15, "ωB97M-V": -1.25}, {"member": "hydroxylated monoclinic ZrO₂(001), with 7.5 bridging OH per nm²", "note": "0.9 per nm²; O bonded to the surface's Zr at 2.38 Å, hydrogen-bonded; its class is unchecked against measurements", "r²SCAN+rVV10": -0.94, "rev-vdW-DF2": -0.8, "RPBE-D3": -0.69, "HSE06-D3": -0.82, "ωB97M-V": -0.91}], "agreement": {"margin": 0.05, "all methods": {"on_each_member's_sign": {"agree": 3, "disagree": 0}, "on_each_pair's_order": {"agree": 3, "disagree": 0}}, "rev-vdW-DF2 against r²SCAN+rVV10": {"on_each_member's_sign": {"agree": 3, "disagree": 0}, "on_each_pair's_order": {"agree": 3, "disagree": 0}, "mean_difference": 0.163, "mean_absolute_difference_as_percent_of_the_mean_size": 13.1, "mean_absolute_difference_in_changes_between_members_as_percent_of_their_mean_size": 10.0}, "RPBE-D3 against r²SCAN+rVV10": {"on_each_member's_sign": {"agree": 3, "disagree": 0}, "on_each_pair's_order": {"agree": 3, "disagree": 0}, "mean_difference": 0.347, "mean_absolute_difference_as_percent_of_the_mean_size": 27.9, "mean_absolute_difference_in_changes_between_members_as_percent_of_their_mean_size": 38.3}, "HSE06-D3 against r²SCAN+rVV10": {"on_each_member's_sign": {"agree": 3, "disagree": 0}, "on_each_pair's_order": {"agree": 3, "disagree": 0}, "mean_difference": 0.11, "mean_absolute_difference_as_percent_of_the_mean_size": 8.8, "mean_absolute_difference_in_changes_between_members_as_percent_of_their_mean_size": 3.3}, "ωB97M-V against r²SCAN+rVV10": {"on_each_member's_sign": {"agree": 3, "disagree": 0}, "on_each_pair's_order": {"agree": 3, "disagree": 0}, "mean_difference": 0.0133, "mean_absolute_difference_as_percent_of_the_mean_size": 1.1, "mean_absolute_difference_in_changes_between_members_as_percent_of_their_mean_size": 5.0}}}]}